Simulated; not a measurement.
{"formula": "Ba10LaBi9O30", "space_group": "P-1", "property": "effective masses", "method": {"name": "r²SCAN without spin–orbit coupling or phonons, as the bare bands' conductivity masses, averaged over each edge's carriers at 300 K", "program": "The DFT code and BoltzTraP2 26.3.1", "known_error": "In our tests against HSE06 with spin–orbit coupling, r²SCAN's mean masses were 8% off for the electrons of 12 semiconductors and 13% off for the holes of nine, which were mostly too light."}, "notes": ["A carrier's mass is the harmonic mean over directions.", "The distance to the next band is the least at one k-point, among the states within 0.1 eV of the edge.", "Spin–orbit coupling on its heavy atoms can change the masses markedly.", "The calculated cell is nearly 5 copies of a smaller one. That folds the bands, so the next band can be the same one, brought from another wavevector."], "values": {"electron_mass_mₑ": 0.67, "electron_masses_by_direction_mₑ": {"at 13° from a": 0.32, "at 23° from b": 1.3, "at 22° from the normal to the ab plane": 1.9}, "electron_density_of_states_mass_mₑ": 1.4, "effective_density_of_conduction_states_at_300_K_per_cm3": 4e+19, "distance_to_the_next_conduction_band_eV": 0.16, "hole_mass_mₑ": 0.88, "hole_masses_by_direction_mₑ": {"at 10° from a": 0.64, "at 14° from [1−1−1]": 0.73, "at 11° from [01−1]": 2.2}, "hole_density_of_states_mass_mₑ": 1.8, "effective_density_of_valence_states_at_300_K_per_cm3": 5.8e+19, "distance_to_the_next_valence_band_eV": 0.01}, "structure": {"cell": {"a": 8.755, "b": 10.663, "c": 10.668, "alpha": 80.21, "beta": 66.13, "gamma": 66.23}, "sites": [["Ba", "2i", 0.0452, 0.3053, 0.1045], ["Ba", "2i", 0.1567, 0.8961, 0.301], ["Ba", "2i", 0.2454, 0.502, 0.5013], ["Ba", "2i", 0.3598, 0.0977, 0.6957], ["Ba", "2i", 0.448, 0.6982, 0.9012], ["La", "1a", 0, 0, 0], ["Bi", "1d", 0.5, 0, 0], ["Bi", "2i", 0.0981, 0.5999, 0.2015], ["Bi", "2i", 0.1992, 0.2003, 0.4003], ["Bi", "2i", 0.3009, 0.7984, 0.5998], ["Bi", "2i", 0.3987, 0.3995, 0.8001], ["O", "2i", 0.008, 0.1971, 0.8624], ["O", "2i", 0.0335, 0.3379, 0.5905], ["O", "2i", 0.0707, 0.7675, 0.6099], ["O", "2i", 0.1329, 0.4343, 0.7825], ["O", "2i", 0.168, 0.8598, 0.8053], ["O", "2i", 0.1973, 0.004, 0.5321], ["O", "2i", 0.2041, 0.3925, 0.2661], ["O", "2i", 0.2306, 0.534, 0.994], ["O", "2i", 0.2767, 0.9617, 0.013], ["O", "2i", 0.3316, 0.6295, 0.1859], ["O", "2i", 0.3607, 0.0669, 0.2075], ["O", "2i", 0.3913, 0.2041, 0.9295], ["O", "2i", 0.405, 0.5924, 0.6653], ["O", "2i", 0.4358, 0.7357, 0.3906], ["O", "2i", 0.4675, 0.1703, 0.4143]], "relaxed_in": "r²SCAN", "starting_structure": "a guess, made by putting other elements into another crystal's structure, and relaxing or resizing it with learned potentials"}, "ground_state": {"method": "r²SCAN", "program": "dft", "energy_above_hull_meV_per_atom": 0, "magnetic_order": "none"}, "notes_on_the_results": {"notes": ["The remaining notes are on the crystal's structure and ground state.", "At its size, the gap in r²SCAN is typically 20 to 40% too narrow, by our tests, and can be under half the real one."]}, "run_times": {"this_property": ["r²SCAN single point with band energies, 7 runs (50 atoms, 36 k-points): from 25 s (bands at 2 k-points) to 4.4 min (bands at 272 k-points) on 16 vCPUs (AMD EPYC), summing to 17 min.", "BoltzTraP2, band interpolation and Boltzmann transport (50 atoms, 6 bands, 799 irreducible k-points): 31 s on 4 vCPUs (AMD EPYC).", "Together these used 4.5 vCPU-hours."]}}